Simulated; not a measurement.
{"film": "amorphous In–Zn oxide (In:Zn = 2:1)", "defect": "one added Cl", "series": "Added Cl atoms in amorphous In–Zn oxide (In:Zn = 2:1), from site to site", "method": "Plane-wave PAW DFT in our DFT code, at the one k-point (¼, ¼, ¼) and at the film's own fixed lattice. r²SCAN found the structures, with the middle of a smooth cutoff at 330 eV in the searches and then at 540 eV. HSE06, DD-PBE0 and HISS are single points at those structures, at 510 eV. DD-PBE0 has 1/ε∞ = 0.246 of exact exchange, by the film's calculated ε∞, and HISS is a double range-separated hybrid. An even number of electrons was relaxed without spin, and then tested for a lower magnetic state in r²SCAN, but not in the hybrids. \"HSE06, relaxed\" is no single point, but has each structure converged again in HSE06. At each charge DFT relaxed starting structures about the site. Where a first round of those gave a form of the wanted sort, with an even number of electrons, a learned potential proposed more. The lowest form of that sort was taken, which needn't be the lowest in the cell. Where hops were searched, it then settled, step by step, into any lower minimum that it reaches with its charge kept, either over less than 0.2 eV or, if that minimum is no hop away, by a way no higher than its lowest hop. The film wasn't annealed about it. Only the ion Cl⁻ was searched, between the film's atoms or in the place of an O that it pushes out. The first starts lay within about 3.5 Å of the chosen O, and were followed wherever they relaxed to. A hop moves the defect by over 1.5 Å, or changes which anions are bonded to each other. It keeps its charge all the way, and in r²SCAN has a barrier back of at least 0.15 eV. Ways on which the charge leaves for a band weren't aimed at, and don't count. A move of under 2.5 Å counts only if the ion both loses a metal and gains one. Changing places with an O was hardly searched. A hop may only cross the void that it's in, and leaving that can take several times as much, so the lowest doesn't show how mobile it is. A hop's barrier is r²SCAN's highest saddle over the start, with no zero-point energy or correction for images. Where it has several, those within 0.1 eV of that one were tested too, and some lower ones, as where its prefactor is large. Its rate adds the waiting time over any of them that lengthens the wait by a quarter or more in some method. An untested one may still be the slowest. A rate is along that one way, and counts no time in any minimum but the start. A hop's end may fall further. A single hop may be undone, so these aren't the activation energies of diffusion. Climbing-image nudged elastic bands (NEBs) ran towards the likeliest neighbouring minima. A saddle was sought at each hump, and any that converged was relaxed down both sides, until saddles, or NEBs with no hump, joined the two ends, or a few rounds had run. The lowest hops found are given, with each sort of end in turn. Rates are from harmonic transition-state theory with quantum modes and no thermal expansion, times Skodje and Truhlar's tunnelling factor for a parabolic barrier. A prefactor is one saddle's rate divided by exp(−barrier/kT), so it includes the zero-point energy, which the barrier leaves out. Every method's rate has r²SCAN's prefactor, in which any other mode within 15 cm⁻¹ of zero counts as 15. The modes are the whole cell's, at the lower cutoff. Structures and charges are r²SCAN's. A way that was still unjoined after a few rounds of NEBs was dropped, unless those put it under every joined hop, in which case more were run. In, Ga and Zn count as bonded to O, F or N within 2.65, 2.35 and 2.5 Å, and to Cl within 0.35 more. Two anions are bonded within 2.1 Å, or 2.3 with Cl. A metal's count of O leaves out an added O₂. Its bond to O is broken or made if it passes that length by 0.15 Å on both sides.", "film's_making": "The film is modelled by 8 cubic, periodic and stoichiometric cells of 168 atoms, with no surface and no hydrogen of their own. A learned potential cooled each from a melt, at 30 K/ps from 1,900 to 700 K, at no pressure. Most compositions were cooled more slowly, but those like this one then tend to crystallise. r²SCAN relaxed the cells to zero pressure, though a cube keeps a shear stress of about 1 GPa, and aged them: it put a vacancy (neutral, and +2) or a proton at each O, or a hydride beside each metal atom, relaxed, undid that and relaxed again, and kept any form that was over 0.04 eV lower with no O–O or metal–metal bond. A wider search can still find lower ones. A sputtered or ALD film isn't made so, and its structure may differ.", "known_errors": "At 14 sites of seven such defects in two compositions, r²SCAN's search was repeated with about twice the starts and paths. Two, of F and Cl in an O's place, found lower starts and hadn't ended. Of the others' 14 lowest barriers, eight stayed within 0.05 eV, and six fell, by 3 to 23%, so a lower hop is often missed. Converged again in cells four times as large, in r²SCAN at the lower cutoff, 13 barriers moved by 0.06 eV (root mean square; 4% of their mean), and one of them by about 20%. Another, which moves 26 atoms, didn't converge there. At the same structures, 94 r²SCAN barriers, none of them O₂'s, differed in VASP by 0.05 eV (root mean square; 4% of their mean), and the oxide ion's by 9%. Against the RPA at the same structures, 131 barriers of F, Cl, N₂ and the oxide ion differed by 8% in r²SCAN, 4% in HSE06, 5% in DD-PBE0 and 14% in HISS (root mean squares, over their mean of 1.3 eV). These defects' prefactors weren't tested, and nor was the harmonic approximation.", "lab_check": "We know of no measured barrier or rate that is surely this defect's, so these values are unchecked.", "cell": {"atoms": "In48 Zn24 O96", "side_Å": 13.0, "film's_density_g/cm³": 6.48}, "site": "cell 2, site 93, an O that was chosen at random, apart from its cell's others", "charges": [{"charge": "−1", "start": {"it_is": "a chloride ion", "its_anions": [{"atom": "Cl", "its_metals_(and_how_many_O_each_has)": "Zn at 2.51 Å (4 O), In at 2.63 Å (5 O), In at 2.71 Å (5 O)", "Bader_charge_e": -0.67}]}, "search": "42 relaxations at neighbouring places, 41 NEBs and 29 saddles, some of which may be the same", "hops": [{"hop": "Cl moves to another place", "its_move_Å": 3.4, "its_metals": {"kept": "Zn", "lost": "In2", "gained": "In"}, "saddles_on_the_way": 3, "film's_change": {"furthest_move": "Cl by 3.40 Å", "move_over_0.5_Å": "1 Cl, 2 O and 1 Zn", "bonds_broken": "3 In–O and 1 Zn–O", "bonds_made": "1 In–O and 3 Zn–O"}, "saddle": {"its_unstable_mode_moves_most": "Cl", "its_anions": [{"atom": "Cl", "its_metals_(and_how_many_O_each_has)": "Zn at 2.38 Å (4 O), In at 2.78 Å (5 O)", "Bader_charge_e": -0.69}], "atoms_within_3.5_Å_of_the_moving_Cl_xyz": "Cl 0.00 0.00 0.00; Zn 2.06 1.00 0.67; O -0.73 0.41 -2.64; In 1.04 -0.83 -2.44; O -1.03 -2.32 1.42; O 0.81 1.88 2.13; In -2.52 -0.04 -1.63; O 2.42 -0.63 1.84; In -0.09 3.12 0.44; O -3.16 0.13 0.53; O 2.44 0.76 -2.03; In 0.99 -2.47 2.17; O 1.93 2.88 -0.13", "imaginary_wavenumber_cm⁻¹": 57}, "end": {"it_is": "a chloride ion", "its_anions": [{"atom": "Cl", "its_metals_(and_how_many_O_each_has)": "Zn at 2.43 Å (5 O), In at 2.55 Å (4 O)", "Bader_charge_e": -0.66}]}, "end_over_the_start_eV": {"r²SCAN": 0.18, "HSE06": 0.09, "DD-PBE0": 0.09, "HISS": 0.05, "HSE06, relaxed": 0.08}, "barrier_eV": {"r²SCAN": 0.38, "HSE06": 0.27, "DD-PBE0": 0.27, "HISS": 0.12, "HSE06, relaxed": 0.27}, "barrier's_range_across_methods": {"eV": 0.25, "percent_of_their_mean": 96}, "zero-point_change_eV": 0.03, "other_saddles_that_slow_it": [{"over_r²SCAN's_highest_eV": {"r²SCAN": -0.05, "HSE06": -0.07, "DD-PBE0": -0.07, "HISS": -0.11}, "imaginary_wavenumber_cm⁻¹": 45, "zero-point_change_eV": 0.06, "prefactor_THz": {"100 °C": 0.65, "250 °C": 0.88, "400 °C": 1.0}}, {"over_r²SCAN's_highest_eV": {"r²SCAN": -0.07, "HSE06": -0.11, "DD-PBE0": -0.11, "HISS": -0.13}, "imaginary_wavenumber_cm⁻¹": 40, "zero-point_change_eV": 0.05, "prefactor_THz": {"100 °C": 0.44, "250 °C": 0.56, "400 °C": 0.62}}], "rates": {"100 °C": {"prefactor_THz": 6.1, "log10_of_the_rate_per_second": {"r²SCAN": 7.0, "HSE06": 8.8, "DD-PBE0": 8.7, "HISS": 10.9, "HSE06, relaxed": 8.7}, "range_in_decades": 3.9}, "250 °C": {"prefactor_THz": 7.6, "log10_of_the_rate_per_second": {"r²SCAN": 8.4, "HSE06": 9.7, "DD-PBE0": 9.6, "HISS": 11.3, "HSE06, relaxed": 9.6}, "range_in_decades": 2.9}, "400 °C": {"prefactor_THz": 8.3, "log10_of_the_rate_per_second": {"r²SCAN": 9.1, "HSE06": 10.2, "DD-PBE0": 10.1, "HISS": 11.4, "HSE06, relaxed": 10.1}, "range_in_decades": 2.3}}, "notes": ["Its rates count the other saddles given too, while the barrier and the prefactor beside them are those of r²SCAN's highest alone. A height over it is from single points at both saddles, as the search left them, with spin tested only at a narrow gap. Relaxed HSE06 takes HSE06's."]}, {"hop": "Cl moves to another place", "its_move_Å": 3.07, "its_metals": {"kept": "Zn", "lost": "In2", "gained": "In2Zn"}, "saddles_on_the_way": 2, "film's_change": {"furthest_move": "Cl by 3.07 Å", "move_over_0.5_Å": "1 Cl, 7 O, 1 In and 2 Zn", "bonds_broken": "4 In–O and 1 Zn–O", "bonds_made": "4 In–O and 1 Zn–O"}, "saddle": {"its_unstable_mode_moves_most": "O", "its_anions": [{"atom": "Cl", "its_metals_(and_how_many_O_each_has)": "Zn at 2.35 Å (4 O), In at 2.40 Å (4 O), In at 2.64 Å (6 O)", "Bader_charge_e": -0.64}], "moving_O's_metals": "Zn at 1.83 Å (4 O), In at 2.07 Å (5 O), In at 2.13 Å (6 O)", "atoms_within_3.5_Å_of_the_moving_O_xyz": "O 0.00 0.00 0.00; Zn -1.48 0.82 0.72; In 1.20 -0.15 -1.67; In 0.73 -1.64 1.15; O 2.00 0.00 1.67; O 1.09 -2.20 -0.99; In 1.49 1.98 1.04; O -0.55 2.60 0.97; O 1.60 1.94 -1.54; O -0.21 -0.60 -3.09; Cl -1.85 -2.15 1.43; O 0.00 -0.99 3.12; O -3.05 1.19 -0.28; O -2.14 0.75 2.52", "imaginary_wavenumber_cm⁻¹": 86}, "end": {"it_is": "a chloride ion", "its_anions": [{"atom": "Cl", "its_metals_(and_how_many_O_each_has)": "In at 2.46 Å (4 O), Zn at 2.53 Å (4 O), Zn at 2.61 Å (4 O), In at 2.63 Å (6 O)", "Bader_charge_e": -0.65}]}, "end_over_the_start_eV": {"r²SCAN": 1.3, "HSE06": 1.13, "DD-PBE0": 1.13, "HISS": 1.0, "HSE06, relaxed": 1.13}, "barrier_eV": {"r²SCAN": 1.49, "HSE06": 1.34, "DD-PBE0": 1.34, "HISS": 1.19, "HSE06, relaxed": 1.34}, "barrier's_range_across_methods": {"eV": 0.31, "percent_of_their_mean": 23}, "zero-point_change_eV": 0.05, "rates": {"100 °C": {"prefactor_THz": 3.1, "log10_of_the_rate_per_second": {"r²SCAN": -7.7, "HSE06": -5.6, "DD-PBE0": -5.7, "HISS": -3.5, "HSE06, relaxed": -5.6}, "range_in_decades": 4.1}, "250 °C": {"prefactor_THz": 4.3, "log10_of_the_rate_per_second": {"r²SCAN": -1.7, "HSE06": -0.2, "DD-PBE0": -0.3, "HISS": 1.2, "HSE06, relaxed": -0.2}, "range_in_decades": 2.9}, "400 °C": {"prefactor_THz": 5.0, "log10_of_the_rate_per_second": {"r²SCAN": 1.5, "HSE06": 2.7, "DD-PBE0": 2.6, "HISS": 3.8, "HSE06, relaxed": 2.7}, "range_in_decades": 2.3}}}], "barriers_of_the_other_hops_that_were_found,_in_r²SCAN_at_the_lower_cutoff_eV": [2.09], "notes": ["While its hops were searched, it settled 0.18 eV under the first search's lowest form, in r²SCAN, and they start from there."]}], "note_on_the_runs": "A run of rough relaxations has up to four, with the time of all and the steps of the longest.", "run_times": ["rough r²SCAN relaxations of a search, in our DFT code, 12 runs (169 atoms): 172 to 1,535 s each on 4 vCPUs (AMD EPYC, Intel Xeon).", "rough r²SCAN bands, with their saddles and descents, in our DFT code, 41 runs (169 atoms): 159 to 6,373 s each on 4 vCPUs (AMD EPYC, Intel Xeon).", "r²SCAN saddle search and single point, in our DFT code, 2 runs (169 atoms): 202 to 412 s each on 8 vCPUs (AMD EPYC, Intel Xeon).", "single points in HSE06, DD-PBE0, HISS, with the search for lower states, in our DFT code, 4 runs (169 atoms): 39 to 77 s each on one H100.", "HSE06 saddle search and single point, in our DFT code, 2 runs (169 atoms): 29 to 32 s each on one H100.", "r²SCAN relaxation and single point, in our DFT code, 2 runs (169 atoms): 175 to 353 s each on 8 vCPUs (Intel Xeon).", "HSE06 relaxation and single point, in our DFT code, 2 runs (169 atoms): 23 to 32 s each on one H100.", "the whole cell's rough r²SCAN force constants, by finite differences, in our DFT code, 5 runs (169 atoms): 193 to 235 s each on one H100.", "single points in r²SCAN, HSE06, DD-PBE0, HISS, with the search for lower states, in our DFT code, 3 runs (169 atoms): 42 to 45 s each on one H100."]}